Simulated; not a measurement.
{"series": "Adsorption of Sn(NMe2)4 on hydroxylated HfO₂", "what_changes": "its form and face", "about": "These values are gathered from the members' own records, and the series may have further members that aren't given here. A pair of members is compared in the methods that have both. The methods disagree on it if two put it in opposite orders, each by more than any stated margin, and it's otherwise too close to tell if one is within that margin. Signs are counted likewise. A percentage is null where the mean size is within the margin. Agreement between methods doesn't show that they're right.", "quantities": [{"quantity": "adsorption energy, in eV", "methods_and_checks": ["Plane-wave PAW DFT, with one adsorbate in a periodic slab's cell. A learned potential proposed the poses, r²SCAN+rVV10 relaxed the best, and the other functionals took its lowest structure, which they relaxed again on metals and left as it was elsewhere, so another form may be lower in them. Each value is for the lowest structure found in which the adsorbate stays whole, counted from the clean slab and the free adsorbate, and is negative for binding. A member that reacted in every start, or in effect in its lowest structure, is missing. Reactions weren't searched for and no barrier was calculated, so a member with no remark on a lower product may be only metastable too. Members can also differ in their cell, as each one's coverage shows, and unlike surfaces in their slab's thickness and in how fully they're ended."], "members": [{"member": "hydroxylated monoclinic HfO₂(-111), with 2.3 terminal OH and 2.3 bridging OH per nm²", "note": "0.8 per nm²; N bonded to the surface's Hf at 2.38 Å; the search also met a lower product of a reaction, at -2.81 eV in r²SCAN+rVV10; its class is unchecked against measurements", "r²SCAN+rVV10": -2.4, "rev-vdW-DF2": -1.77, "RPBE-D3": -1.81, "HSE06-D3": -2.33, "ωB97M-V": -2.5}, {"member": "hydroxylated monoclinic HfO₂(001), with 7.6 bridging OH per nm²", "note": "0.9 per nm²; N bonded to the surface's Hf at 2.46 Å, hydrogen-bonded; the search also met a lower product of a reaction, at -2.54 eV in r²SCAN+rVV10; its class is unchecked against measurements", "r²SCAN+rVV10": -2.14, "rev-vdW-DF2": -1.67, "RPBE-D3": -1.69, "HSE06-D3": -2.13, "ωB97M-V": -2.09}, {"member": "amorphous HfO₂ with 6.7 OH per nm²", "note": "0.8 per nm²; N bonded to the surface's Hf at 2.39 Å, hydrogen-bonded, with 1 Hf–O bond of the slab opened; the search also met a lower product of a reaction, at -2.62 eV in r²SCAN+rVV10; its class is unchecked against measurements", "r²SCAN+rVV10": -1.95, "rev-vdW-DF2": -1.61, "RPBE-D3": -1.56, "HSE06-D3": -1.86, "ωB97M-V": -1.83}], "agreement": {"margin": 0.05, "all methods": {"on_each_member's_sign": {"agree": 3, "disagree": 0}, "on_each_pair's_order": {"agree": 3, "disagree": 0}}, "rev-vdW-DF2 against r²SCAN+rVV10": {"on_each_member's_sign": {"agree": 3, "disagree": 0}, "on_each_pair's_order": {"agree": 3, "disagree": 0}, "mean_difference": 0.48, "mean_absolute_difference_as_percent_of_the_mean_size": 22.2, "mean_absolute_difference_in_changes_between_members_as_percent_of_their_mean_size": 64.4}, "RPBE-D3 against r²SCAN+rVV10": {"on_each_member's_sign": {"agree": 3, "disagree": 0}, "on_each_pair's_order": {"agree": 3, "disagree": 0}, "mean_difference": 0.477, "mean_absolute_difference_as_percent_of_the_mean_size": 22.0, "mean_absolute_difference_in_changes_between_members_as_percent_of_their_mean_size": 44.4}, "HSE06-D3 against r²SCAN+rVV10": {"on_each_member's_sign": {"agree": 3, "disagree": 0}, "on_each_pair's_order": {"agree": 3, "disagree": 0}, "mean_difference": 0.0567, "mean_absolute_difference_as_percent_of_the_mean_size": 2.6, "mean_absolute_difference_in_changes_between_members_as_percent_of_their_mean_size": 17.8}, "ωB97M-V against r²SCAN+rVV10": {"on_each_member's_sign": {"agree": 3, "disagree": 0}, "on_each_pair's_order": {"agree": 3, "disagree": 0}, "mean_difference": 0.0233, "mean_absolute_difference_as_percent_of_the_mean_size": 4.2, "mean_absolute_difference_in_changes_between_members_as_percent_of_their_mean_size": 48.9}}}]}